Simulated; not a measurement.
{"material": "Fd-3m Bi₂Ir₂O₇(110) on R-3m RbErO₂(10-14)", "family": "metals on semiconductors and insulators", "design": {"substrate": "RbErO2", "film": "Bi2Ir2O7", "fit": 1}, "method": "One abrupt interface between two stoichiometric slabs in vacuum, at 0 K, with the film strained to the substrate. Indices are on the axes of each space group's standard setting. Each crystal was relaxed beforehand in r²SCAN+rVV10 in VASP. The learned potential PET-MAD ranked its faces and endings, and with D3 chose the arrangement, and but for magnetic metals and some other magnets set the film's thinning and inner displacements and each slab's far face, which DFT holds as they are. r²SCAN+rVV10 in our DFT code (PAW, 480 eV, dipole correction) relaxed up to 6 Å on each side of the interface, and the same atoms of each slab alone, for up to three pairs of endings. The values are those of the pair with the highest work of separation less the cost of its two cuts, which is the potential's less what the bare slabs gain in DFT. Band edges are those of the unstrained bulk crystals in HSE06, plus any spin–orbit shift from r²SCAN in VASP, lined up by the atoms' potentials in each slab's middle, and followed to the interface along any field there.", "check_against_measurements": {"summary": "The barriers were compared with published measurements on 249 pairs, whatever face was measured and with a pair's two barriers related by its measured gap, and were 0.45 eV off for electrons and 0.53 for holes (root mean square), with the largest misses on wide gaps. Their differences between two substrates under one metal beat predicting none, though for electrons only narrowly without the gaps of over 5 eV, but those between two metals on one substrate didn't: they were 0.44 eV off against 0.38, though 70% of those measured at 0.2 eV or more had the right sign. The works were compared with those of 62 pairs, mostly from liquid drops on ceramics or glass and then raised by 28% (the median by which the solid metals' calculated surface energies exceed their liquids' measured surface tensions), and were 0.76 J/m² too high on average, most of all on nitrides, SiC and diamond, and their differences were worse than predicting none (1.04 against 0.54 J/m²). The dipole is unchecked. Where two metals' barriers were calculated to differ by 0.65 eV or more, the measured difference was typically a third of that, so a ranking of metals is the calculation's, and may not hold in real contacts. The 25 electron barriers that were calculated at 0.6 eV or less, with 1.5 eV or more for holes, were 0.5 eV too low on average. About a fifth of the library was added after this comparison: most of its magnets, ordered alloys and semimetals, every crystal of over 24 atoms, and those with Pr, Nd or a noble gas. Eleven electron barriers with those metals, seven of them Cr's, were then 0.77 eV off, or 0.43 without Cr on BN, which was 2.2 eV too low. Three more were stopped unfinished.", "properties": {"electron barrier": {"bar": "missed, with an error in a change of substrate of 0.63 eV, against a bar of 0.40 and 1.31 for predicting no change", "least_change_taken_as_resolved": "0.65 eV"}, "hole barrier": {"bar": "missed, with an error in a change of substrate of 0.80 eV, against a bar of 0.40 and 1.71 for predicting no change", "least_change_taken_as_resolved": "0.8 eV"}}, "failed": {"a barrier's change between two metals on one substrate": "an error of 0.44 eV, against a bar of 0.40 and 0.38 for predicting no change", "work of separation": "an error in a change of 1.04 J/m², against a bar of 0.45 and 0.54 for predicting no change"}}, "known_limit": "Against measurements of liquid metals on crystals with a gap, this method's works of separation did worse than predicting no change. They are those of ideal, clean faces, and can be many times the measured ones, above all on diamond, SiC and nitrides. Where our DFT code holds a lanthanide's 4f shell in the core, it uses pslibrary's PAW files with an added f projector. That projector was set by agreement with VASP, so a repeat in VASP isn't wholly independent.", "warnings": ["The 4f electrons of Er are held in the core, as for a trivalent atom, by pslibrary's PAW files with an added f projector that was set by agreement with VASP.", "Nothing tests how far the two crystals would react in time, or whether this interface could be grown. Other faces, endings or oxygen contents can give very different values."], "substrate": {"formula": "RbErO2", "space_group": "R-3m", "lattice_lengths_A": [3.425, 3.425, 19.4], "face": "(10-14)", "cells_in_the_ending": 1, "outer_planes_before_relaxing": "RbErO, O at 0.5 Å, RbErO at 2.7 Å", "on_the_relaxed_bare_face": "each element's outermost atom lies at a depth of 0.0 Å for Rb, 0.3 Å for O and 0.5 Å for Er", "hse06_gap_eV": 5.09, "r2scan_rvv10_gap_without_spin_orbit_coupling_eV": 4.09, "spin_orbit_coupling_included": true, "bare_ionisation_energy_eV": 4.72, "bare_electron_affinity_eV": -0.37}, "film": {"formula": "Bi2Ir2O7", "space_group": "Fd-3m", "lattice_lengths_A": [10.308, 10.308, 10.308], "face": "(110)", "cells_in_the_ending": 1, "outer_planes_before_relaxing": "O₄, Bi₂Ir₂ at 0.3 Å, O₄ at 0.6 Å, Bi₂Ir₂O₆ at 2.1 Å", "on_the_relaxed_bare_face": "each element's outermost atom lies at a depth of 0.0 Å for O, 0.2 Å for Bi and 0.5 Å for Ir", "note": "The lattice lengths are the unstrained crystal's, and the bare levels the strained film's.", "bare_work_function_eV": 4.58}, "fit": "1 cell of Bi₂Ir₂O₇(110) on 3 of RbErO₂(10-14), with [1-10] along [20-2-1], in 77.9 Å² and 184 atoms; the film is strained by +4.0% and −0.3% in the plane and −1.3% along its normal", "values": {"electron_barrier_eV": 2.62, "hole_barrier_eV": 2.47, "work_of_separation_J_per_m2": 1.26, "shortest_distance_across_A": 2.14, "interface_dipole_eV": 2.33}, "standard_errors": {"work_of_separation_J_per_m2": 0.02, "electron_barrier_eV": 0.16, "hole_barrier_eV": 0.16, "interface_dipole_eV": 0.31, "shortest_distance_across_A": 0.08}, "definitions": {"electron_barrier_eV": "The substrate's conduction edge less the Fermi level.", "hole_barrier_eV": "The Fermi level less the substrate's valence edge.", "work_of_separation_J_per_m2": "The energy to part the interface into two relaxed slabs, with the film still strained.", "shortest_distance_across_A": "The shortest distance between an atom of the substrate and one of the film.", "interface_dipole_eV": "How far joining raises the film's levels against the substrate's, from where a common vacuum level puts them.", "standard_errors": "Rough allowances for tied endings, a field in a slab, charge in r²SCAN's bands or a semimetal's gap on the k-mesh. They aren't statistical, and leave out the method's own error."}, "search": ["the learned potential PET-MAD, with D3's dispersion, relaxed 32 placings of 3 pairs of endings, and has a work of separation of 1.28 J/m² for this one", "RbErO₂ ends, before relaxing and in one cell of its face, in RbErO, O at 0.5 Å, RbErO at 2.7 Å", "Bi₂Ir₂O₇ ends, before relaxing and in one cell of its face, in O₄, Bi₂Ir₂ at 0.3 Å, O₄ at 0.6 Å, Bi₂Ir₂O₆ at 2.1 Å", "the potential has no spin, and was given Y in place of Er"], "other_endings": ["in the same DFT with Bi₂Ir₂O₇ ending in Bi₂Ir₂O₆, O₄ at 1.5 Å, Bi₂Ir₂ at 1.8 Å, O₄ at 2.1 Å, which ranks 0.03 J/m² behind: electron barrier 2.30 eV, hole barrier 2.79 eV, dipole +2.94 eV and work of separation 1.22 J/m², with a bare work function of 4.87 eV for Bi₂Ir₂O₇ and Ir–O nearest across (its joined cell's furthest atom, of O, moved 0.75 Å)", "in the same DFT with Bi₂Ir₂O₇ ending in O₂, BiIr at 0.3 Å, O₂ at 0.6 Å, Bi₂Ir₂O₆ at 2.1 Å (the cut goes through a plane of O₄, and leaves it partly filled, with O₂), which ranks 0.47 J/m² behind: electron barrier 3.31 eV, hole barrier 1.78 eV, dipole +1.67 eV and work of separation 1.03 J/m², with a bare work function of 4.61 eV for Bi₂Ir₂O₇ and Ir–O nearest across (its joined cell's furthest atom, of Rb, moved 1.78 Å; less sure, for a rearranged joined cell and the start of a reaction or of mixing)", "another pair of endings ties with the first, in this ranking or in the potential's alone, so its values could have come first"], "bonding": "shortest distance across 2.14 Å (Ir–O, the film's atom first); contacts within 1.17 times their covalent radii and 0.7 Å of both atoms' shortest: Ir–O 2.6 per nm² at 2.14–2.30 Å, O–Er 5.1 per nm² at 2.26–2.72 Å, Bi–O 1.3 per nm² at 2.27 Å, O–Rb 5.1 per nm² at 2.48–2.75 Å", "structure": {"cell_A": [[0.0, 7.58, 0.0], [-10.274, 0.0, 0.0], [0.0, 0.0, 48.0]], "symbols": "O Rb Er O O Rb Er O O Rb Er O O Rb Er O O Rb Er O O Rb Er O O Rb Er O O Rb Er O O Rb Er O O Rb Er O O Rb Er O O Rb Er O O Rb Er O O Rb Er O O Rb Er O O Rb Er O O Rb Er O O Rb Er O O Rb Er O O Rb Er O O Rb Er O O Rb Er O O Rb Er O O Rb Er O Bi Bi Ir Ir O O O O O O O O O O Bi Bi Ir Ir O O O O Bi Bi Ir Ir O O O O O O O O O O Bi Bi Ir Ir O O O O Bi Bi Ir Ir O O O O O O O O O O Bi Bi Ir Ir O O O O Bi Bi Ir Ir O O O O O O O O O O Bi Bi Ir Ir O O O O", "substrate_atoms": 96, "positions_from_the_learned_potential_A": [[-6.85, 6.59, 7.54], [-5.13, 4.24, 7.24], [-5.14, 0.4, 7.81], [-3.43, 1.97, 7.92], [-5.14, 0.58, 10.0], [-6.85, 5.8, 10.2], [-6.85, 2.12, 10.21], [-5.14, 3.58, 10.49], [-6.85, 2.15, 12.55], [-5.14, 7.42, 12.81], [-5.14, 3.63, 12.81], [-3.42, 5.11, 13.06], [-5.14, 3.7, 15.08], [-6.85, 1.39, 15.34], [-6.85, 5.18, 15.34], [-5.14, 6.66, 15.59], [-6.85, 5.25, 17.61], [-5.14, 2.94, 17.87], [-5.14, 6.73, 17.87], [-3.42, 0.63, 18.12], [-5.14, 6.8, 20.14], [-6.85, 4.49, 20.4], [-6.85, 0.7, 20.4], [-5.14, 2.18, 20.65], [-6.85, 0.73, 22.72], [-5.19, 6.05, 23.17], [-5.16, 2.24, 23.08], [-3.49, 3.77, 23.16], [-5.11, 2.37, 25.39], [-6.78, 0.02, 25.99], [-6.84, 3.74, 26.0], [-5.03, 5.34, 26.09], [-3.43, 6.59, 7.54], [-1.7, 4.24, 7.24], [-1.71, 0.4, 7.81], [-0.0, 1.97, 7.92], [-1.71, 0.58, 10.0], [-3.42, 5.8, 10.2], [-3.43, 2.12, 10.21], [-1.71, 3.58, 10.49], [-3.42, 2.15, 12.55], [-1.71, 7.42, 12.81], [-1.71, 3.63, 12.81], [-0.0, 5.11, 13.06], [-1.71, 3.7, 15.08], [-3.42, 1.39, 15.34], [-3.42, 5.18, 15.34], [-1.71, 6.66, 15.59], [-3.42, 5.25, 17.61], [-1.71, 2.94, 17.87], [-1.71, 6.73, 17.87], [-0.0, 0.63, 18.12], [-1.71, 6.8, 20.14], [-3.42, 4.49, 20.4], [-3.42, 0.7, 20.4], [-1.71, 2.18, 20.65], [-3.44, 0.76, 22.69], [-1.69, 6.03, 22.84], [-1.73, 2.27, 22.93], [-10.18, 3.67, 23.2], [-1.74, 2.35, 25.12], [-3.28, 0.04, 25.45], [-3.29, 3.93, 25.48], [-1.6, 5.27, 25.32], [-0.0, 6.59, 7.54], [-8.55, 4.24, 7.24], [-8.56, 0.4, 7.81], [-6.85, 1.97, 7.92], [-8.56, 0.58, 10.0], [-10.27, 5.8, 10.2], [-0.0, 2.12, 10.21], [-8.56, 3.58, 10.49], [-10.27, 2.15, 12.55], [-8.56, 7.42, 12.81], [-8.56, 3.63, 12.81], [-6.85, 5.11, 13.06], [-8.56, 3.7, 15.08], [-10.27, 1.39, 15.34], [-10.27, 5.18, 15.34], [-8.56, 6.66, 15.59], [-10.27, 5.25, 17.61], [-8.56, 2.94, 17.87], [-8.56, 6.73, 17.87], [-6.85, 0.63, 18.12], [-8.56, 6.8, 20.14], [-10.27, 4.49, 20.4], [-10.27, 0.7, 20.4], [-8.56, 2.18, 20.65], [-10.26, 0.76, 22.67], [-8.53, 5.98, 23.13], [-8.54, 2.2, 22.94], [-6.91, 3.66, 23.5], [-8.6, 2.2, 25.94], [-0.09, 0.03, 25.39], [-0.07, 3.77, 25.52], [-8.5, 5.26, 25.83], [-6.84, 7.54, 40.64], [-6.82, 3.76, 40.64], [-1.69, 7.53, 39.88], [-1.68, 3.74, 39.88], [-5.5, 1.81, 40.75], [-8.16, 5.6, 40.76], [-1.22, 5.64, 39.94], [-2.14, 1.85, 39.94], [-5.44, 5.63, 40.65], [-8.22, 1.84, 40.66], [-3.51, 7.19, 39.69], [-10.15, 0.31, 39.63], [-10.14, 3.4, 39.66], [-3.49, 4.11, 39.65], [-9.27, 5.63, 38.97], [-4.38, 1.83, 38.97], [-4.48, 5.64, 39.0], [-9.16, 1.85, 39.0], [-5.63, 4.07, 38.53], [-8.02, 3.42, 38.55], [-8.01, 0.28, 38.54], [-5.62, 7.21, 38.54], [-1.58, 3.53, 36.91], [-1.8, 7.32, 36.92], [-6.82, 3.72, 37.01], [-6.82, 7.51, 37.01], [-0.45, 5.46, 37.02], [-2.93, 1.67, 37.02], [-6.05, 1.83, 37.02], [-7.59, 5.62, 37.01], [-10.15, 1.91, 37.15], [-3.49, 5.7, 37.15], [-8.13, 3.36, 35.55], [-5.52, 4.05, 35.55], [-5.52, 7.15, 35.55], [-8.13, 0.26, 35.55], [-4.24, 1.8, 35.23], [-9.4, 5.62, 35.23], [-9.4, 1.81, 35.24], [-4.25, 5.6, 35.23], [-0.38, 0.26, 34.91], [-2.99, 7.15, 34.91], [-2.99, 4.04, 34.91], [-0.39, 3.36, 34.92], [-6.82, 7.49, 33.43], [-6.83, 3.7, 33.45], [-1.69, 7.49, 33.43], [-1.69, 3.7, 33.43], [-5.6, 1.81, 33.43], [-8.04, 5.6, 33.44], [-0.88, 5.59, 33.43], [-2.49, 1.8, 33.44], [-5.1, 5.6, 33.44], [-8.55, 1.81, 33.44], [-3.03, 7.14, 32.02], [-0.33, 0.25, 32.02], [-0.35, 3.38, 32.01], [-3.04, 4.0, 32.02], [-9.52, 5.6, 31.66], [-4.14, 1.84, 31.67], [-4.26, 5.58, 31.66], [-9.38, 1.82, 31.65], [-5.53, 4.04, 31.34], [-8.14, 3.38, 31.35], [-8.12, 0.28, 31.32], [-5.51, 7.13, 31.34], [-1.65, 3.68, 29.49], [-1.71, 7.46, 29.52], [-6.85, 3.71, 29.86], [-6.8, 7.49, 29.87], [-0.42, 5.59, 29.67], [-3.08, 1.81, 29.61], [-6.02, 1.82, 29.83], [-7.61, 5.61, 29.84], [-10.14, 1.9, 29.84], [-3.49, 5.51, 29.86], [-8.03, 3.4, 28.3], [-5.64, 4.0, 28.3], [-5.5, 7.1, 28.44], [-8.07, 0.32, 28.39], [-4.57, 1.88, 28.1], [-9.08, 5.76, 28.06], [-9.31, 1.88, 28.07], [-4.33, 5.54, 28.09], [-0.3, 0.33, 27.88], [-3.0, 6.98, 27.86], [-3.15, 3.91, 27.76], [-0.3, 3.4, 27.75]], "relaxed_positions_A": [[-6.85, 6.59, 7.54], [-5.13, 4.24, 7.24], [-5.14, 0.4, 7.81], [-3.43, 1.97, 7.92], [-5.14, 0.58, 10.0], [-6.85, 5.8, 10.2], [-6.85, 2.12, 10.21], [-5.14, 3.58, 10.49], [-6.85, 2.15, 12.55], [-5.14, 7.42, 12.81], [-5.14, 3.63, 12.81], [-3.42, 5.11, 13.06], [-5.14, 3.7, 15.08], [-6.85, 1.39, 15.34], [-6.85, 5.18, 15.34], [-5.14, 6.66, 15.59], [-6.85, 5.25, 17.61], [-5.14, 2.94, 17.87], [-5.14, 6.73, 17.87], [-3.42, 0.63, 18.12], [-5.14, 6.8, 20.14], [-6.85, 4.49, 20.4], [-6.85, 0.7, 20.4], [-5.14, 2.18, 20.65], [-6.85, 0.75, 22.67], [-5.18, 6.06, 23.06], [-5.14, 2.23, 23.01], [-3.48, 3.73, 23.12], [-5.08, 2.35, 25.31], [-6.8, -0.02, 25.85], [-6.83, 3.7, 25.75], [-5.05, 5.28, 25.95], [-3.43, 6.59, 7.54], [-1.7, 4.24, 7.24], [-1.71, 0.4, 7.81], [-0.0, 1.97, 7.92], [-1.71, 0.58, 10.0], [-3.42, 5.8, 10.2], [-3.43, 2.12, 10.21], [-1.71, 3.58, 10.49], [-3.42, 2.15, 12.55], [-1.71, 7.42, 12.81], [-1.71, 3.63, 12.81], [0.0, 5.11, 13.06], [-1.71, 3.7, 15.08], [-3.42, 1.39, 15.34], [-3.42, 5.18, 15.34], [-1.71, 6.66, 15.59], [-3.42, 5.25, 17.61], [-1.71, 2.94, 17.87], [-1.71, 6.73, 17.87], [0.0, 0.63, 18.12], [-1.71, 6.8, 20.14], [-3.42, 4.49, 20.4], [-3.42, 0.7, 20.4], [-1.71, 2.18, 20.65], [-3.44, 0.78, 22.65], [-1.69, 6.03, 22.8], [-1.73, 2.25, 22.88], [-10.18, 3.63, 23.15], [-1.75, 2.33, 25.06], [-3.28, 0.04, 25.36], [-3.28, 3.92, 25.38], [-1.59, 5.21, 25.27], [-0.0, 6.59, 7.54], [-8.55, 4.24, 7.24], [-8.56, 0.4, 7.81], [-6.85, 1.97, 7.92], [-8.56, 0.58, 10.0], [-10.27, 5.8, 10.2], [-0.0, 2.12, 10.21], [-8.56, 3.58, 10.49], [-10.27, 2.15, 12.55], [-8.56, 7.42, 12.81], [-8.56, 3.63, 12.81], [-6.85, 5.11, 13.06], [-8.56, 3.7, 15.08], [-10.27, 1.39, 15.34], [-10.27, 5.18, 15.34], [-8.56, 6.66, 15.59], [-10.27, 5.25, 17.61], [-8.56, 2.94, 17.87], [-8.56, 6.73, 17.87], [-6.85, 0.63, 18.12], [-8.56, 6.8, 20.14], [-10.27, 4.49, 20.4], [-10.27, 0.7, 20.4], [-8.56, 2.18, 20.65], [-10.25, 0.76, 22.63], [-8.53, 5.98, 23.05], [-8.55, 2.18, 22.88], [-6.9, 3.63, 23.47], [-8.59, 2.21, 25.8], [-0.03, -0.04, 25.33], [-0.09, 3.7, 25.4], [-8.53, 5.17, 25.75], [-6.85, 7.54, 40.5], [-6.84, 3.75, 40.5], [-1.7, 7.53, 39.74], [-1.7, 3.74, 39.74], [-5.52, 1.81, 40.61], [-8.17, 5.6, 40.62], [-1.23, 5.63, 39.8], [-2.16, 1.84, 39.8], [-5.46, 5.62, 40.51], [-8.24, 1.83, 40.52], [-3.53, 7.19, 39.55], [-10.17, 0.3, 39.49], [-10.16, 3.4, 39.52], [-3.51, 4.1, 39.51], [-9.29, 5.63, 38.83], [-4.4, 1.83, 38.83], [-4.5, 5.64, 38.86], [-9.18, 1.85, 38.86], [-5.64, 4.07, 38.39], [-8.03, 3.42, 38.41], [-8.03, 0.28, 38.4], [-5.64, 7.21, 38.4], [-1.59, 3.53, 36.77], [-1.81, 7.32, 36.78], [-6.84, 3.72, 36.87], [-6.84, 7.51, 36.87], [-0.46, 5.45, 36.88], [-2.95, 1.66, 36.88], [-6.07, 1.82, 36.88], [-7.61, 5.61, 36.88], [-10.17, 1.91, 37.01], [-3.51, 5.7, 37.01], [-8.14, 3.36, 35.41], [-5.54, 4.04, 35.41], [-5.54, 7.14, 35.41], [-8.15, 0.25, 35.41], [-4.26, 1.79, 35.09], [-9.42, 5.61, 35.09], [-9.41, 1.8, 35.1], [-4.27, 5.59, 35.09], [-0.4, 0.25, 34.77], [-3.01, 7.15, 34.77], [-3.01, 4.03, 34.77], [-0.4, 3.36, 34.78], [-6.84, 7.49, 33.29], [-6.85, 3.7, 33.31], [-1.7, 7.48, 33.29], [-1.7, 3.69, 33.29], [-5.62, 1.8, 33.29], [-8.06, 5.6, 33.3], [-0.89, 5.59, 33.29], [-2.51, 1.8, 33.3], [-5.12, 5.59, 33.3], [-8.57, 1.8, 33.3], [-3.05, 7.13, 31.88], [-0.36, 0.26, 31.87], [-0.37, 3.38, 31.86], [-3.03, 4.0, 31.86], [-9.54, 5.65, 31.51], [-4.16, 1.76, 31.52], [-4.28, 5.55, 31.52], [-9.4, 1.84, 31.52], [-5.53, 4.0, 31.23], [-8.14, 3.38, 31.23], [-8.13, 0.3, 31.17], [-5.55, 7.09, 31.17], [-1.7, 3.71, 29.43], [-1.71, 7.48, 29.34], [-6.84, 3.7, 29.76], [-6.84, 7.48, 29.7], [-0.44, 5.59, 29.56], [-3.1, 1.8, 29.49], [-6.05, 1.8, 29.71], [-7.6, 5.59, 29.74], [-10.16, 1.92, 29.72], [-3.53, 5.45, 29.72], [-8.02, 3.41, 28.18], [-5.65, 3.97, 28.18], [-5.56, 7.04, 28.25], [-8.08, 0.38, 28.22], [-4.59, 1.95, 27.95], [-9.07, 5.46, 27.93], [-9.33, 1.9, 27.96], [-4.35, 5.5, 27.97], [-0.46, 0.53, 27.7], [-2.98, 6.9, 27.72], [-3.16, 3.86, 27.64], [-0.24, 3.53, 27.65]], "largest_force_eV_per_A": 0.053}, "run_times": ["structure search with the learned potential PET-MAD and D3 (184 atoms): 1,244 s on 16 vCPUs (AMD EPYC).", "r²SCAN+rVV10 potentials and edges of a bulk crystal in our DFT code (4 atoms): 5 s on 16 vCPUs (AMD EPYC).", "HSE06 band edges of a bulk crystal in our DFT code (4 atoms): 30 s on 16 vCPUs (Intel Xeon).", "r²SCAN+rVV10 relaxation of a slab in our DFT code, 7 runs (88 to 184 atoms): 129 to 1,894 s each on 16 vCPUs (AMD EPYC).", "r²SCAN+rVV10 single point of a slab in our DFT code, 3 runs (184 atoms): 372 to 511 s each on 60 vCPUs (Intel Xeon).", "r²SCAN+rVV10 single point of a slab in our DFT code, 4 runs (88 to 96 atoms): 88 to 114 s each on 16 vCPUs (AMD EPYC, Intel Xeon)."]}